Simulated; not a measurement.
{"formula": "AgCrF7", "space_group": "Pnma", "property": "surface energy and band edges", "of": {"face": "(1 0 1)", "termination": "F, with F at 0.36 Å and Ag at 1.20 Å beneath it as cut"}, "method": {"name": "r²SCAN on a slab, with HSE06 for the band edges that are marked so", "program": "dft"}, "notes": ["The cut isn't flat, but goes round some atoms.", "The cut breaks 6.9 Ag–F (2.03 to 2.44 Å) bonds per nm², for the two new faces together.", "The slab is bare and stoichiometric. A learned potential (PET-OMat) chose its cut and starting positions, from which r²SCAN relaxed it, with its middle held.", "The remaining notes are on the crystal's structure and ground state.", "r²SCAN can choose the wrong magnetic order, or give one to a crystal that really has none."], "caution": "Some of these results are doubtful; see the notes after them.", "structure": {"cell": {"a": 7.7, "b": 6.898, "c": 9.876}, "sites": [["Ag", "4c", 0.1489, 0.25, 0.2419], ["Cr", "4c", 0.3062, 0.25, 0.5624], ["F", "4c", 0.1066, 0.25, 0.6357], ["F", "4c", 0.4019, 0.25, 0.1865], ["F", "4c", 0.5144, 0.25, 0.4898], ["F", "8d", 0.1199, 0.5667, 0.1784], ["F", "8d", 0.2418, 0.0711, 0.4425]], "relaxed_in": "r²SCAN", "starting_structure": "a guess, made by putting other elements into another crystal's structure, and relaxing or resizing it with learned potentials", "slab": {"atoms": 108, "thickness_A": 18.2, "surface_cell": {"a": 6.9, "b": 12.52, "gamma": 90.0}}}, "values": {"surface_energy_J_per_m2": null, "ionisation_energy_eV": null, "electron_affinity_eV": null}, "ground_state": {"method": "r²SCAN", "program": "dft", "energy_above_hull_meV_per_atom": 10, "magnetic_order": "antiferromagnetic"}, "notes_on_the_results": {"notes": ["The slab, or the cell that it's set against, may not have kept the crystal's state of spins and orbitals, since the slab has under a quarter of that cell's gap. So its figures are unreliable, and none is given as a value.", "The remaining notes are on the crystal's structure and ground state.", "Without a U, the gap in r²SCAN of a compound with moments on an open d shell can be several times too narrow."], "on_the_method": {"known_error": "None applies, since it gives no value."}}, "run_times": {"this_property": ["The learned potential PET-OMat, first guess at the structure, which DFT may not use (36 atoms): 11 s on 4 vCPUs (AMD EPYC).", "The learned potential PET-OMat, screening and relaxations of candidate slabs, 4 runs: from 2.5 min (at most 96 atoms, 1 face) to 16 min (at most 200 atoms, 8 faces) on 16 vCPUs, summing to 29 min.", "r²SCAN relaxation in a fixed cell, 12 runs (spin-polarised, cell with vacuum): from 2.7 min (72 atoms, 9 k-points, 10 steps) to 62 min (108 atoms, 18 k-points, 12 steps) on 16 vCPUs, summing to 2.6 h.", "r²SCAN single point, 19 runs (spin-polarised): from 32 s (36 atoms, 60 k-points) to 15 min (108 atoms, 20 k-points, cell with vacuum) on 16 vCPUs, summing to 82 min.", "r²SCAN single point with band energies, 7 runs (spin-polarised): from 15 s (36 atoms, 3×3×3 k-mesh, bands at 1 k-point) to 17 min (108 atoms, 20 k-points, bands at 16 k-points, cell with vacuum) on 16 vCPUs, summing to 57 min.", "HSE06 single point with band energies (36 atoms, 3×3×3 k-mesh, bands at 4 k-points, spin-polarised): 75 s on 32 vCPUs (AMD EPYC).", "HSE06 single point (72 atoms, 9 k-points, spin-polarised, cell with vacuum): 23 min on 32 vCPUs (Intel Xeon).", "HSE06 single point, 4 runs (72 atoms, spin-polarised, cell with vacuum): from 12 min to 32 min (both of those: 6 k-points) on 16 vCPUs, summing to 90 min.", "Together these used 124 vCPU-hours.", "These runs were for 5 cuts of its faces together."]}}